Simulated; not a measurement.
{"material": "P-6m2 NbN(10-10) on I4/mmm Ca₄As₂O(001)", "family": "metals on semiconductors and insulators", "design": {"substrate": "Ca4As2O", "film": "NbN P-6m2", "fit": 1}, "method": "One abrupt interface between two stoichiometric slabs in vacuum, at 0 K, with the film strained to the substrate. Indices are on the axes of each space group's standard setting. Each crystal was relaxed beforehand in r²SCAN+rVV10 in VASP. The learned potential PET-MAD ranked its faces and endings, and with D3 chose the arrangement, and but for magnetic metals and some other magnets set the film's thinning and inner displacements and each slab's far face, which DFT holds as they are. r²SCAN+rVV10 in our DFT code (PAW, 480 eV, dipole correction) relaxed up to 6 Å on each side of the interface, and the same atoms of each slab alone, for up to three pairs of endings. The values are those of the pair with the highest work of separation less the cost of its two cuts, which is the potential's less what the bare slabs gain in DFT. Band edges are those of the unstrained bulk crystals in HSE06, plus any spin–orbit shift from r²SCAN in VASP, lined up by the atoms' potentials in each slab's middle, and followed to the interface along any field there.", "check_against_measurements": {"summary": "The barriers were compared with published measurements on 249 pairs, whatever face was measured and with a pair's two barriers related by its measured gap, and were 0.45 eV off for electrons and 0.53 for holes (root mean square), with the largest misses on wide gaps. Their differences between two substrates under one metal beat predicting none, though for electrons only narrowly without the gaps of over 5 eV, but those between two metals on one substrate didn't: they were 0.44 eV off against 0.38, though 70% of those measured at 0.2 eV or more had the right sign. The works were compared with those of 62 pairs, mostly from liquid drops on ceramics or glass and then raised by 28% (the median by which the solid metals' calculated surface energies exceed their liquids' measured surface tensions), and were 0.76 J/m² too high on average, most of all on nitrides, SiC and diamond, and their differences were worse than predicting none (1.04 against 0.54 J/m²). The dipole is unchecked. Where two metals' barriers were calculated to differ by 0.65 eV or more, the measured difference was typically a third of that, so a ranking of metals is the calculation's, and may not hold in real contacts. The 25 electron barriers that were calculated at 0.6 eV or less, with 1.5 eV or more for holes, were 0.5 eV too low on average. About a fifth of the library was added after this comparison: most of its magnets, ordered alloys and semimetals, every crystal of over 24 atoms, and those with Pr, Nd or a noble gas. Eleven electron barriers with those metals, seven of them Cr's, were then 0.77 eV off, or 0.43 without Cr on BN, which was 2.2 eV too low. Three more were stopped unfinished.", "properties": {"electron barrier": {"bar": "missed, with an error in a change of substrate of 0.63 eV, against a bar of 0.40 and 1.31 for predicting no change", "least_change_taken_as_resolved": "0.65 eV"}, "hole barrier": {"bar": "missed, with an error in a change of substrate of 0.80 eV, against a bar of 0.40 and 1.71 for predicting no change", "least_change_taken_as_resolved": "0.8 eV"}}, "failed": {"a barrier's change between two metals on one substrate": "an error of 0.44 eV, against a bar of 0.40 and 0.38 for predicting no change", "work of separation": "an error in a change of 1.04 J/m², against a bar of 0.45 and 0.54 for predicting no change"}}, "warnings": ["Nothing tests how far the two crystals would react in time, or whether this interface could be grown. Other faces, endings or oxygen contents can give very different values."], "caution": "Some of these results are doubtful; see the notes after them.", "substrate": {"formula": "Ca4As2O", "space_group": "I4/mmm", "lattice_lengths_A": [4.53, 4.53, 15.358], "face": "(001)", "cells_in_the_ending": 1, "outer_planes_before_relaxing": "Ca, As at 0.5 Å, Ca₂O at 2.6 Å", "on_the_relaxed_bare_face": "each element's outermost atom lies at a depth of 0.0 Å for Ca, 0.4 Å for As and 2.5 Å for O", "hse06_gap_eV": 1.86, "r2scan_rvv10_gap_without_spin_orbit_coupling_eV": 1.55, "spin_orbit_coupling_included": true, "bare_ionisation_energy_eV": 3.91, "bare_electron_affinity_eV": 2.05}, "film": {"formula": "NbN", "space_group": "P-6m2", "lattice_lengths_A": [2.948, 2.948, 2.873], "face": "(10-10)", "cells_in_the_ending": 1, "outer_planes_before_relaxing": "N, Nb at 0.9 Å, N at 2.6 Å", "on_the_relaxed_bare_face": "each element's outermost atom lies at a depth of 0.0 Å for N and 0.6 Å for Nb", "note": "The lattice lengths are the unstrained crystal's, and the bare levels the strained film's.", "bare_work_function_eV": 5.65}, "fit": "5 cells of NbN(10-10) on 2 of Ca₄As₂O(001), with [2-423] along [1-10], in 41.0 Å² and 92 atoms; the film is strained by −0.3% and −2.8% in the plane and +0.9% along its normal", "values": {"electron_barrier_eV": 1.55, "hole_barrier_eV": 0.31, "work_of_separation_J_per_m2": 0.9, "shortest_distance_across_A": 2.62, "interface_dipole_eV": 2.06}, "standard_errors": {}, "definitions": {"electron_barrier_eV": "The substrate's conduction edge less the Fermi level.", "hole_barrier_eV": "The Fermi level less the substrate's valence edge.", "work_of_separation_J_per_m2": "The energy to part the interface into two relaxed slabs, with the film still strained.", "shortest_distance_across_A": "The shortest distance between an atom of the substrate and one of the film.", "interface_dipole_eV": "How far joining raises the film's levels against the substrate's, from where a common vacuum level puts them."}, "search": ["the learned potential PET-MAD, with D3's dispersion, relaxed 32 placings, and has a work of separation of 1.10 J/m² for this one", "Ca₄As₂O ends, before relaxing and in one cell of its face, in Ca, As at 0.5 Å, Ca₂O at 2.6 Å", "NbN ends, before relaxing and in one cell of its face, in N, Nb at 0.9 Å, N at 2.6 Å"], "other_endings": [], "bonding": "shortest distance across 2.62 Å (N–Ca, the film's atom first); contacts within 1.17 times their covalent radii and 0.7 Å of both atoms' shortest: N–Ca 9.7 per nm² at 2.62–2.66 Å, Nb–Ca 7.3 per nm² at 3.31–3.35 Å", "structure": {"cell_A": [[4.53, 4.53, 0.0], [-4.53, 4.53, 0.0], [0.0, 0.0, 48.0]], "symbols": "Ca As Ca Ca O As Ca Ca As Ca Ca O As Ca Ca As Ca Ca O As Ca Ca As Ca Ca O As Ca Ca As Ca Ca O As Ca Ca As Ca Ca O As Ca Nb N Nb N Nb N Nb N Nb N Nb N Nb N Nb N Nb N Nb N Nb N Nb N Nb N Nb N Nb N Nb N Nb N Nb N Nb N Nb N Nb N Nb N Nb N Nb N Nb N", "substrate_atoms": 42, "positions_from_the_learned_potential_A": [[0.0, 0.0, 7.11], [2.26, 2.26, 7.52], [-2.27, 4.53, 9.63], [-0.0, 2.27, 9.63], [-0.0, 9.06, 9.58], [2.27, 2.27, 11.73], [0.0, 0.0, 12.26], [2.27, 2.27, 14.68], [0.0, 0.0, 15.21], [0.0, 2.27, 17.31], [-2.27, 4.53, 17.31], [2.27, 2.27, 17.31], [4.53, 4.53, 19.41], [2.27, 2.27, 19.94], [0.0, 0.0, 22.36], [2.27, 2.27, 22.88], [-2.26, 4.52, 24.99], [-0.0, 2.26, 24.99], [0.0, 9.06, 24.92], [2.26, 2.27, 27.11], [4.53, 4.53, 27.64], [0.0, 4.53, 7.11], [2.26, 6.79, 7.52], [2.26, 4.53, 9.63], [-0.0, 6.8, 9.63], [-0.0, 4.53, 9.58], [2.27, 6.8, 11.73], [0.0, 4.53, 12.26], [-2.27, 2.27, 14.68], [0.0, 4.53, 15.21], [0.0, 6.8, 17.31], [2.27, 4.53, 17.31], [-2.27, 2.27, 17.31], [-0.0, 4.53, 19.41], [-2.27, 2.27, 19.94], [0.0, 4.53, 22.36], [-2.27, 2.27, 22.88], [2.27, 4.54, 24.98], [0.0, 6.79, 24.99], [-0.0, 4.53, 24.92], [2.27, 6.79, 27.01], [0.0, 4.53, 27.64], [2.24, 2.29, 40.89], [1.34, 4.1, 40.0], [2.7, 3.65, 38.32], [1.79, 5.46, 37.44], [2.24, 2.29, 35.73], [1.34, 4.11, 34.86], [2.69, 3.64, 33.14], [1.78, 5.46, 32.32], [3.13, 5.01, 30.59], [1.29, 4.15, 29.83], [-3.19, 4.1, 40.89], [0.43, 1.38, 40.0], [-2.74, 5.46, 38.32], [0.88, 2.74, 37.44], [-3.19, 4.11, 35.73], [0.43, 1.39, 34.86], [-2.73, 5.47, 33.14], [0.89, 2.74, 32.27], [2.24, 2.29, 30.3], [0.38, 1.33, 29.83], [0.43, 5.92, 40.89], [-0.48, 7.73, 40.0], [0.88, 7.27, 38.32], [-0.02, 0.03, 37.44], [0.43, 5.92, 35.73], [-0.47, 7.73, 34.86], [0.88, 7.27, 33.16], [-0.02, 0.03, 32.3], [-3.17, 4.1, 30.6], [-0.42, 7.77, 29.83], [-0.48, 3.2, 40.89], [-1.38, 5.01, 40.0], [-0.02, 4.56, 38.32], [-0.93, 6.37, 37.44], [-0.47, 3.2, 35.73], [-1.38, 5.01, 34.86], [-0.02, 4.55, 33.16], [-0.93, 6.37, 32.26], [0.44, 5.94, 30.59], [-1.34, 4.95, 29.83], [3.15, 5.01, 40.89], [-2.29, 2.29, 40.0], [-0.93, 1.84, 38.32], [-1.84, 3.65, 37.44], [3.15, 5.01, 35.73], [-2.29, 2.29, 34.86], [-0.92, 1.83, 33.16], [-1.83, 3.66, 32.32], [-0.48, 3.17, 30.59], [-2.29, 2.29, 29.98]], "relaxed_positions_A": [[0.0, 0.0, 7.11], [2.26, 2.26, 7.52], [-2.27, 4.53, 9.63], [-0.0, 2.27, 9.63], [-0.0, 9.06, 9.58], [2.27, 2.27, 11.73], [0.0, 0.0, 12.26], [2.27, 2.27, 14.68], [0.0, 0.0, 15.21], [0.0, 2.27, 17.31], [-2.27, 4.53, 17.31], [2.27, 2.27, 17.31], [4.53, 4.53, 19.41], [2.27, 2.27, 19.94], [0.0, 0.0, 22.36], [2.27, 2.27, 22.88], [-2.26, 4.54, 24.96], [0.01, 2.27, 24.96], [-0.0, 9.06, 24.89], [2.26, 2.27, 27.04], [4.52, 4.53, 27.61], [0.0, 4.53, 7.11], [2.26, 6.79, 7.52], [2.26, 4.53, 9.63], [-0.0, 6.8, 9.63], [-0.0, 4.53, 9.58], [2.27, 6.8, 11.73], [0.0, 4.53, 12.26], [-2.27, 2.27, 14.68], [0.0, 4.53, 15.21], [0.0, 6.8, 17.31], [2.27, 4.53, 17.31], [-2.27, 2.27, 17.31], [0.0, 4.53, 19.41], [-2.27, 2.27, 19.94], [0.0, 4.53, 22.36], [-2.27, 2.27, 22.88], [2.26, 4.52, 24.96], [-0.01, 6.8, 24.96], [-0.0, 4.53, 24.88], [2.26, 6.8, 26.95], [0.0, 4.53, 27.63], [2.25, 2.28, 40.92], [1.34, 4.09, 40.03], [2.7, 3.64, 38.35], [1.79, 5.45, 37.48], [2.25, 2.28, 35.77], [1.34, 4.1, 34.9], [2.7, 3.63, 33.17], [1.79, 5.45, 32.34], [3.14, 5.0, 30.62], [1.3, 4.14, 29.88], [-3.19, 4.1, 40.92], [0.43, 1.38, 40.03], [-2.74, 5.45, 38.35], [0.89, 2.74, 37.48], [-3.19, 4.1, 35.77], [0.44, 1.38, 34.9], [-2.73, 5.47, 33.17], [0.89, 2.73, 32.3], [2.25, 2.28, 30.41], [0.39, 1.34, 29.87], [0.43, 5.91, 40.92], [-0.47, 7.72, 40.03], [0.89, 7.27, 38.35], [-0.02, 0.02, 37.48], [0.44, 5.91, 35.77], [-0.47, 7.72, 34.9], [0.89, 7.27, 33.19], [-0.02, 0.02, 32.33], [-3.17, 4.1, 30.62], [-0.42, 7.76, 29.87], [-0.47, 3.19, 40.92], [-1.38, 5.0, 40.03], [-0.02, 4.55, 38.35], [-0.93, 6.36, 37.48], [-0.47, 3.19, 35.77], [-1.38, 5.0, 34.9], [-0.02, 4.55, 33.19], [-0.92, 6.37, 32.3], [0.44, 5.93, 30.62], [-1.33, 4.96, 29.88], [3.15, 5.0, 40.92], [-2.28, 2.28, 40.03], [-0.92, 1.83, 38.35], [-1.83, 3.64, 37.48], [3.15, 5.0, 35.77], [-2.28, 2.28, 34.9], [-0.92, 1.83, 33.19], [-1.83, 3.65, 32.34], [-0.47, 3.17, 30.62], [-2.28, 2.29, 30.03]], "largest_force_eV_per_A": 0.053}, "notes_on_the_results": {"known_limit": "Against measurements of liquid metals on crystals with a gap, this method's works of separation did worse than predicting no change. They are those of ideal, clean faces, and can be many times the measured ones, above all on diamond, SiC and nitrides. Our DFT code often warns that a k-mesh, which is shifted off Γ, lacks the crystal's symmetry. For 107 bulk crystals with that warning, the HSE06 gaps were within 0.1 eV of VASP's. Its effect on the slabs is untested. "}, "run_times": ["structure search with the learned potential PET-MAD and D3 (92 atoms): 109 s on 16 vCPUs (Intel Xeon).", "r²SCAN+rVV10 potentials and edges of a bulk crystal in our DFT code (7 atoms): 5 s on 16 vCPUs (AMD EPYC).", "HSE06 band edges of a bulk crystal in our DFT code (7 atoms): 9 s on 16 vCPUs (AMD EPYC).", "r²SCAN+rVV10 relaxation of a slab in our DFT code, 3 runs (42 to 92 atoms): 52 to 550 s each on 16 vCPUs (Intel Xeon).", "r²SCAN+rVV10 single point of a slab in our DFT code, 3 runs (42 to 92 atoms): 102 to 430 s each on 16 vCPUs (Intel Xeon)."]}